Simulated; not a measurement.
{"property": "nucleation of a metal on a surface: a small cluster, flat against heaped", "metal": "Sn", "atoms": 3, "substrate": "β-Si₃N₄(10-10) with 4.5 NH₂ and 4.5 NH per nm²", "series": ["Sn clusters on β-Si₃N₄(10-10) with 4.5 NH₂ and 4.5 NH per nm², by the number of atoms", "Clusters of 3 atoms on β-Si₃N₄(10-10) with 4.5 NH₂ and 4.5 NH per nm², by the metal", "Clusters of 3 Sn atoms, by the substrate"], "slab": "The slab was cut from the bulk crystal, with six planes of Si. Its lowest layers are held at the bulk's places, and their cut bonds are capped with H. Its top was annealed with the learned potential PET-MAD-S 1.6, and r²SCAN+rVV10 then chose among several forms. Its cell has 120 atoms.", "method": "Plane-wave PAW DFT, with a dipole correction, a 2×2 k-mesh and 0.03 eV of Gaussian smearing, from which the energies are extrapolated to none. r²SCAN+rVV10 (cutoff 510 eV) chose the structures. PBEsol (510 eV) and rev-vdW-DF2 (510 eV) relaxed those again wherever they give a value, with no wider search. All are on r²SCAN+rVV10's lattice. In the DFT code each final energy had a search for lower electronic states with collinear spins, which doesn't try every magnetic order. There is no spin–orbit, zero-point or thermal term, and no vibrations were calculated. The free atom is in each method's lowest state, which needn't be the real atom's.", "search": "The learned potentials PET-MAD-S v1.6.0 and PET-OMat-S v1.0.0 (with D3) and a third one relaxed 410 random, grown and altered starts, and any that split or came within 4.3 Å of its periodic image was dropped. r²SCAN+rVV10 at 450 eV on a 1×1 k-mesh shifted off Γ began to relax 18 of their low structures, and went on with 8, of which 4 had the full settings. A potential also chose some of the relaxations' steps, but every structure here ends on DFT's own forces (at most 0.06 eV/Å, or 0.08 in the other relaxed methods).", "definitions": "A cluster is heaped if an atom sits on top of others, or stands over 1.2 Å above one and clearly further from the slab, so an upright one counts. Any other is called flat, and can be tilted, puckered or even three-dimensional. Either may be a saddle. One under which a bond of the slab has parted counts apart, as reacted. Reactions, alloying and defects weren't searched for. But for their difference, the energies are of the lower of flat and heaped, and a positive binding is a gain.", "known_errors": "This method missed our own marks against measurements. In r²SCAN+rVV10, dimers' binding on metals had a median error of 47% (0.09 eV; always guessing the measured median gives 34%), too strong in 6 of 14, with the right sign in 10 of 11 changes over 0.1 eV. Lone atoms' binding, nearly all on metals, had a median error of 26% (0.53 eV; always guessing the measured median gives 15%), too strong in 21 of 26, with the right sign in 48 of 62 changes over 0.1 eV. Whether the flat cluster of six is the lower gave the observed wetting in 50 of 59 pairs, and wrongly said 'wets' in 9 and 'does not wet' in 0, while guessing that metals alone are wetted gets 50. No nitride, silica or passivated face was among these. A search of twice the effort from another seed, on 25 random pairs of this sort, ended over 0.1 eV lower for 8 of 129 structures and as much higher for 1 (by at most 1.2 eV, or 11% of that one's binding against free atoms). It found 6 forms that the first hadn't, and missed 3. With a denser mesh (and a metal one layer thicker) or a wider sheet, the binding per atom of 12 clusters of four against free atoms moved by at most 0.09 eV (2%). Heaped less flat moved by at most 0.11 eV (10% of its mean size), but for one case whose new search missed the lowest heap, by 2.0 eV.", "doubts": ["Some of these results are doubtful; see the notes after them."], "energies_eV": {"heaped less flat, for the whole cluster (positive if flat is lower)": {"r²SCAN+rVV10": 0.08, "PBEsol": -0.04, "rev-vdW-DF2": 0.16}, "binding per atom, against lone adatoms": {"r²SCAN+rVV10": 0.82, "PBEsol": 1.05, "rev-vdW-DF2": 0.92}, "binding of the last atom, against a lone adatom": {"r²SCAN+rVV10": 1.15, "PBEsol": 1.4, "rev-vdW-DF2": 1.23}, "binding per atom, against free atoms": {"r²SCAN+rVV10": 2.26, "PBEsol": 2.38, "rev-vdW-DF2": 2.26}}, "agreement_on_the_sign": {"heaped less flat, for the whole cluster (positive if flat is lower)": "too close to tell, as a value is within 0.05 eV of zero", "binding per atom, against lone adatoms": "all 3 methods agree"}, "structures_in_r²SCAN+rVV10": {"surface_cell_ang": [[11.56, 0.0], [-1.57, 11.45]], "flat": {"shape": "planar", "raised_atoms": 0, "distances_between_neighbours_ang": [2.66, 2.92, 3.36], "each_atom's_nearest_in_the_slab_ang": ["N 2.37, N 2.39, H 2.70, H 2.72", "H 2.87", "H 2.68"], "heights_over_the_clean_slab's_highest_atom_but_H_ang": [1.63, 1.5, 1.26], "largest_move_of_a_slab_atom_but_H_ang": 0.26, "bader_charge_e": -0.06, "atoms'_Hirshfeld_moments_muB": [0.1, 0.2, -0.3], "moment_of_the_cell_muB": 0.0, "highest_filled_and_lowest_empty_level_on_the_mesh_from_the_vacuum_eV": [-4.3, -3.38], "binding_within_the_cluster_lifted_off_and_frozen_eV": 5.35, "binding_of_that_frozen_cluster_to_the_slab_eV": 1.42, "distance_to_its_periodic_image_ang": 8.3, "atoms_from_its_middle_ang": ["Sn 0.74 1.74 0.16", "Sn -1.48 -0.15 0.04", "Sn 0.74 -1.60 -0.20"], "nearest_slab_atoms_ang": ["N 2.50 1.60 -1.41", "N 0.25 3.44 -1.45", "H 0.86 -2.41 -2.75", "H 0.89 4.14 -1.07", "H 3.04 2.41 -1.11", "H -0.69 3.79 -1.18", "H 3.10 0.80 -1.16", "H -1.13 -0.68 -2.76", "H -4.09 -1.96 -0.88", "H 3.90 -1.28 -1.15"]}, "heaped": {"shape": "planar", "raised_atoms": 1, "distances_between_neighbours_ang": [2.73, 2.74, 2.96], "each_atom's_nearest_in_the_slab_ang": ["H 2.81, H 3.11, H 3.16", "N 2.35, N 2.36", "N 4.56"], "heights_over_the_clean_slab's_highest_atom_but_H_ang": [1.51, 1.1, 3.74], "largest_move_of_a_slab_atom_but_H_ang": 0.23, "bader_charge_e": -0.11, "atoms'_Hirshfeld_moments_muB": [0.0, 0.0, 0.0], "moment_of_the_cell_muB": 0.0, "highest_filled_and_lowest_empty_level_on_the_mesh_from_the_vacuum_eV": [-4.46, -2.64], "binding_within_the_cluster_lifted_off_and_frozen_eV": 5.57, "binding_of_that_frozen_cluster_to_the_slab_eV": 1.11, "distance_to_its_periodic_image_ang": 9.8, "atoms_from_its_middle_ang": ["Sn -0.95 -1.22 -0.60", "Sn 0.68 0.93 -1.02", "Sn 0.27 0.29 1.62"], "nearest_slab_atoms_ang": ["N 2.74 1.21 -2.11", "N 0.55 3.01 -2.11", "H 1.25 3.58 -1.63", "H 3.15 2.03 -1.67", "H -0.92 -0.93 -3.39", "H 3.33 0.42 -1.81", "H -0.36 3.42 -1.82", "H -3.68 -2.37 -1.55", "H -1.61 -4.16 -1.58"]}}, "lone_adatom": {"binding_against_the_free_atom_eV": {"r²SCAN+rVV10": 1.44, "PBEsol": 1.33, "rev-vdW-DF2": 1.33}, "in_r²SCAN+rVV10": {"each_atom's_nearest_in_the_slab_ang": ["N 2.34"], "heights_over_the_clean_slab's_highest_atom_but_H_ang": [1.13], "largest_move_of_a_slab_atom_but_H_ang": 0.28, "bader_charge_e": -0.03, "atoms'_Hirshfeld_moments_muB": [1.6], "moment_of_the_cell_muB": 2.0, "highest_filled_and_lowest_empty_level_on_the_mesh_from_the_vacuum_eV": [-3.68, -1.89]}}, "free_atom's_unpaired_electrons": {"r²SCAN+rVV10": 2.0, "PBEsol": 2.0, "rev-vdW-DF2": 2.0, "HSE06+D3(BJ)": 2.0}, "clean_slab_in_r²SCAN+rVV10": {"band_edges_from_the_vacuum_on_a_2x2_mesh_through_Gamma_eV": [-4.8, -0.71]}, "other_runs": "Those of the lone adatom, the clean slab and the other references are in this pair's record of two atoms, and each smaller cluster's in its own.", "notes_on_the_results": {"doubts": ["Under the lone adatom, a slab atom over 4.5 Å away moved by 1.2 Å, so its energy may include a change of the surface itself.", "Under the flat cluster of 2, a slab atom over 4.5 Å away moved by 1.2 Å, so its energy may include a change of the surface itself.", "Under the heaped cluster of 2, a slab atom over 4.5 Å away moved by 1.1 Å, so its energy may include a change of the surface itself.", "Under the heaped cluster, a slab atom over 4.5 Å away moved by 1.0 Å, so its energy may include a change of the surface itself.", "The program questioned the state or energy of the free atom in PBEsol (fractionally_occupied_shell) and the free atom in rev-vdW-DF2 (fractionally_occupied_shell)."]}, "run_times": ["relaxations with a learned potential, and not DFT, 4 runs (123 atoms): 1 to 34 s each on one shared H100.", "search for a cluster's structures on the learned potential PET-MAD-S v1.6.0 (123 atoms): 1,634 s on 8 vCPUs (AMD EPYC).", "search for a cluster's structures on the learned potential PET-OMat-S v1.0.0 (123 atoms): 1,496 s on 8 vCPUs (AMD EPYC).", "r²SCAN+rVV10 points of a first look at a cluster, in the DFT code, 10 runs (123 atoms): 11 to 16 s each on one H100.", "r²SCAN+rVV10 points of a first look at a cluster (first steps chosen on PET-MAD-S v1.6.0, corrected to them), in the DFT code, 5 runs (123 atoms): 21 to 23 s each on one H100.", "r²SCAN+rVV10 points of a first look at a cluster (first steps chosen on PET-OMat-S v1.0.0, corrected to them), in the DFT code, 3 runs (123 atoms): 19 to 22 s each on one H100.", "r²SCAN+rVV10 points that relax a cluster, in the DFT code, 5 runs (123 atoms): 10 to 17 s each on one H100.", "r²SCAN+rVV10 points that relax a cluster (first steps chosen on PET-OMat-S v1.0.0, corrected to them), in the DFT code (123 atoms): 20 s on one H100.", "r²SCAN+rVV10 points that relax a cluster (first steps chosen on PET-MAD-S v1.6.0, corrected to them), in the DFT code, 2 runs (123 atoms): 28 to 32 s each on one H100.", "r²SCAN+rVV10 points that relax a cluster, with the search for lower states, in the DFT code, 2 runs (123 atoms): 26 to 27 s each on one H100.", "r²SCAN+rVV10 points that relax a cluster, with the search for lower states (first steps chosen on PET-MAD-S v1.6.0, corrected to them), in the DFT code, 2 runs (123 atoms): 27 to 34 s each on one H100.", "PBEsol points that relax a cluster, with the search for lower states, in the DFT code (123 atoms): 28 s on one H100.", "rev-vdW-DF2 points that relax a cluster, with the search for lower states, in the DFT code (123 atoms): 25 s on one H100.", "r²SCAN+rVV10 single points of a cluster lifted off its slab, with the search for lower states, in the DFT code, 2 runs (3 atoms): 9 to 10 s each on one H100.", "PBEsol points that relax a cluster, with the search for lower states (first steps chosen on PET-MAD-S v1.6.0, corrected to them), in the DFT code (123 atoms): 33 s on one H100.", "rev-vdW-DF2 points that relax a cluster, with the search for lower states (first steps chosen on PET-MAD-S v1.6.0, corrected to them), in the DFT code (123 atoms): 29 s on one H100."]}